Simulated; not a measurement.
{"formula": "Nb2VS4", "space_group": "C2/m", "property": "altermagnetism and spin splitting", "method": {"name": "r²SCAN", "program": "dft", "known_error": "Its classing of a given order agreed with a second analysis for all 137 antiferromagnets in our tests, so it is as sure as the calculated order and structure."}, "notes": ["The remaining notes are on the crystal's structure and ground state.", "Without a U, r²SCAN can turn an insulating sulfide or selenide with moments into a metal, as r²SCAN did GaV₄S₈ in our tests, though most such metals had no gap in HSE06 either.", "r²SCAN can give a metal moments that are too large, or that the real one lacks, and can choose the wrong order."], "structure": {"cell": {"a": 13.129, "b": 3.4, "c": 6.041, "beta": 115.59}, "sites": [["Nb", "4i", 0.2588, 0, 0.3161], ["V", "2a", 0, 0, 0], ["S", "4i", 0.1046, 0, 0.4435], ["S", "4i", 0.3644, 0, 0.021]], "relaxed_in": "r²SCAN", "starting_structure": "a guess, made by putting other elements into another crystal's structure, and relaxing or resizing it with learned potentials"}, "values": {"is_altermagnet": false, "largest_spin_moment_within_a_sphere_μB": 1.94}, "ground_state": {"method": "r²SCAN", "program": "dft", "energy_above_hull_meV_per_atom": 33, "magnetic_order": "antiferromagnetic"}, "notes_on_the_results": {"notes": ["In the calculated order, spins are opposed in all of the V–V pairs at 3.40 Å. The real crystal's pattern can be another.", "It isn't an altermagnet, since a translation takes one spin's atoms to the other's, which makes the two spins' bands the same at every k-point. None of the orders that were searched is one."]}}